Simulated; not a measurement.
{"formula": "Ca4Pd4Ge3", "space_group": "C2/c", "property": "Bader charges", "method": {"name": "r²SCAN, with Bader's analysis of the density", "program": "our DFT code", "known_error": "In our tests on over 100 crystals, our DFT code's and VASP's mean charges of an element differed by 0.01 e in the median, and by about 0.3 e at most, in perchlorates, where our DFT code's match a calculation with all the electrons."}, "notes": ["Sites are numbered by element in the order of the structure's list, and are given only where an element's atoms differ by 0.05 e or more.", "A Bader charge is not an oxidation state: in a salt it's usually smaller, and in an alloy it also counts how the atoms share the space.", "Our own script averages the atoms' charges, and gives any maximum of the density on a bond between two like atoms of a non-metal or metalloid to those atoms.", "Electrons between the atoms, as in an electride, count as an atom's unless the density has a maximum there."], "caution": "The crystal's structure or ground state is in some doubt; see the notes after the results.", "values": {"mean_charges_e": {"Ca": 1.38, "Pd": -0.96, "Ge": -0.56}, "charges_of_unlike_sites_e": {"Pd1": -1.04, "Pd2": -0.88, "Ge1": -0.65, "Ge2": -0.52}, "mean_basin_volumes_Å3": {"Ca": 13.9, "Pd": 24.9, "Ge": 23.4}}, "structure": {"cell": {"a": 21.233, "b": 5.67, "c": 7.95, "beta": 109.5}, "sites": [["Ca", "8f", 0.0673, 0.1388, 0.1712], ["Ca", "8f", 0.1701, 0.3765, 0.9025], ["Pd", "8f", 0.0615, 0.3679, 0.5196], ["Pd", "8f", 0.2227, 0.1407, 0.3183], ["Ge", "4e", 0, 0.6388, 0.25], ["Ge", "8f", 0.1695, 0.1279, 0.5606]], "relaxed_in": "r²SCAN", "starting_structure": "a guess, made by putting other elements into another crystal's structure, and relaxing or resizing it with learned potentials"}, "ground_state": {"method": "r²SCAN", "program": "our DFT code", "energy_above_hull_meV_per_atom": 0, "magnetic_order": "none"}, "notes_on_the_results": {"notes": ["The remaining notes are on the crystal's structure and ground state.", "Learned potentials relaxed some other structures of this formula and put them higher, and DFT didn't calculate them, so one may still be lower."]}, "run_times": {"this_property": ["Our DFT code, r²SCAN single point with Bader charges (22 atoms, 200 k-points): 56 s on 16 vCPUs (Intel Xeon)."]}}